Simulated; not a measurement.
{"material": "R-3 Ba₂BiSbO₆(10-14) on F-43m HfPdSn(110)", "family": "junctions of semiconductors and insulators", "design": {"substrate": "HfPdSn", "film": "Ba2BiSbO6", "fit": 1}, "method": "One abrupt interface between two stoichiometric slabs in vacuum, at 0 K, with the film strained to the substrate. Indices are on the axes of each space group's standard setting. Each crystal was relaxed beforehand in r²SCAN+rVV10 in VASP. The learned potential PET-MAD ranked its faces and endings, and with D3 chose the arrangement, and but for magnetic metals and some other magnets set the film's thinning and inner displacements and each slab's far face, which DFT holds as they are. r²SCAN+rVV10 in our DFT code (PAW, 480 eV, dipole correction) relaxed up to 6 Å on each side of the interface, and the same atoms of each slab alone, for up to three pairs of endings. The values are those of the pair with the highest work of separation less the cost of its two cuts, which is the potential's. Band edges are those of the unstrained bulk crystals in HSE06, plus any spin–orbit shift, lined up by the atoms' potentials in each slab's middle, and followed to the interface along any field there. The spin–orbit shifts of Ba₂BiSbO₆ are HSE06's own, on that build. They're how far the whole zone's edges move, against the mean potential, when the coupling is turned on. The spin–orbit shifts of HfPdSn are from r²SCAN in VASP.", "check_against_measurements": {"summary": "The valence offsets were compared with published measurements on 103 pairs, whatever face was measured, and the conduction offsets on 40, many of them derived from measured gaps. They were 0.91 and 0.93 eV off (root mean square). Half of the valence offsets were within 0.38 eV, but 19 missed by over 1 eV, and the worst by 3.9 eV. Sorted afterwards, those with a face that is said to be made neutral by a partly filled plane, or with a warning of a field, did no better than predicting no change, and those with a gap of over 6 eV were about 1.2 eV off. The work and the dipole are unchecked. About a fifth of the library was added after this comparison: most of its magnets, ordered alloys and semimetals, every crystal of over 24 atoms, and those with Pr, Nd or a noble gas.", "properties": {"valence offset": {"bar": "missed, with a mean error in a change of 0.92 eV, against a bar of 0.35 and 1.76 for predicting no change", "least_change_taken_as_resolved": "0.95 eV"}, "conduction offset": {"bar": "missed, with a mean error in a change of 0.70 eV, against a bar of 0.35 and 1.42 for predicting no change", "least_change_taken_as_resolved": "0.95 eV"}}}, "known_limit": "Our DFT code often warns that a k-mesh, which is shifted off Γ, lacks the crystal's symmetry. For 107 bulk crystals with that warning, the HSE06 gaps were within 0.1 eV of VASP's. Its effect on the slabs is untested.", "warnings": ["Nothing tests how far the two crystals would react in time, or whether this interface could be grown. Other faces, endings or oxygen contents can give very different values."], "caution": "Some of these results are doubtful; see the notes after them.", "substrate": {"formula": "HfPdSn", "space_group": "F-43m", "lattice_lengths_A": [6.301, 6.301, 6.301], "face": "(110)", "cells_in_the_ending": 1, "outer_planes_before_relaxing": "HfPdSn, HfPdSn at 2.2 Å", "on_the_relaxed_bare_face": "each element's outermost atom lies at a depth of 0.0 Å for Sn, 0.3 Å for Pd and 0.3 Å for Hf", "hse06_gap_eV": 0.58, "r2scan_rvv10_gap_without_spin_orbit_coupling_eV": 0.48, "spin_orbit_coupling_included": true, "bare_ionisation_energy_eV": 4.67, "bare_electron_affinity_eV": 4.09}, "film": {"formula": "Ba2BiSbO6", "space_group": "R-3", "lattice_lengths_A": [6.066, 6.066, 14.669], "face": "(10-14)", "cells_in_the_ending": 1, "outer_planes_before_relaxing": "O₂, Ba₂BiSbO₂ at 1.7 Å (the cut goes through a plane of O₃, and leaves it partly filled, with O₂)", "on_the_relaxed_bare_face": "each element's outermost atom lies at a depth of 0.0 Å for O, 0.9 Å for Bi, 1.2 Å for Ba and 1.3 Å for Sb", "note": "The lattice lengths are the unstrained crystal's, and the bare levels the strained film's.", "hse06_gap_eV": 2.59, "r2scan_rvv10_gap_without_spin_orbit_coupling_eV": 2.34, "spin_orbit_coupling_included": true, "bare_ionisation_energy_eV": 5.79, "bare_electron_affinity_eV": 3.19}, "fit": "1 cell of Ba₂BiSbO₆(10-14) on 2 of HfPdSn(110), with [1-210] along [001], in 56.1 Å² and 120 atoms; the film is strained by +4.3% and +3.9% in the plane and −3.2% along its normal", "values": {"valence_offset_eV": -2.06, "conduction_offset_eV": -0.05, "work_of_separation_J_per_m2": 2.75, "shortest_distance_across_A": 1.92, "interface_dipole_eV": -0.94, "alignment": "between types I and II, as the two conduction edges are nearly level"}, "standard_errors": {}, "definitions": {"valence_offset_eV": "The film's valence edge less the substrate's.", "conduction_offset_eV": "The film's conduction edge less the substrate's.", "work_of_separation_J_per_m2": "The energy to part the interface into two relaxed slabs, with the film still strained.", "shortest_distance_across_A": "The shortest distance between an atom of the substrate and one of the film.", "interface_dipole_eV": "How far joining raises the film's levels against the substrate's, from where a common vacuum level puts them."}, "search": ["the learned potential PET-MAD, with D3's dispersion, relaxed 32 placings of 2 pairs of endings, and has a work of separation of 2.81 J/m² for this one", "HfPdSn ends, before relaxing and in one cell of its face, in HfPdSn, HfPdSn at 2.2 Å", "Ba₂BiSbO₆ ends, before relaxing and in one cell of its face, in O₂, Ba₂BiSbO₂ at 1.7 Å (the cut goes through a plane of O₃, and leaves it partly filled, with O₂)"], "other_endings": ["in the same DFT with Ba₂BiSbO₆ ending in O₂, Ba₂BiSbO₂ at 1.5 Å, O₃ at 2.9 Å (the cut goes through a plane of O₄, and leaves it partly filled, with O₂), which ranks 0.18 J/m² behind: valence offset −1.44 eV, conduction offset +0.57 eV, dipole −0.55 eV and work of separation 2.44 J/m², with a bare ionisation energy of 5.56 eV for Ba₂BiSbO₆ and O–Hf nearest across (its joined cell's furthest atom, of O, moved 1.42 Å; less sure, for states deep in a bare slab's gap, a rearranged joined cell and the start of a reaction or of mixing)"], "bonding": "shortest distance across 1.92 Å (O–Hf, the film's atom first); contacts within 1.17 times their covalent radii and 0.7 Å of both atoms' shortest: O–Hf 5.3 per nm² at 1.92–2.00 Å, O–Sn 1.8 per nm² at 2.09 Å, Bi–Pd 1.8 per nm² at 2.81 Å, Sb–Pd 1.8 per nm² at 2.82 Å", "structure": {"cell_A": [[0.0, 6.301, 0.0], [-8.911, 0.0, 0.0], [0.0, 0.0, 53.76]], "symbols": "Hf Pd Sn Hf Pd Sn Hf Pd Sn Hf Pd Sn Hf Pd Sn Hf Pd Sn Hf Pd Sn Hf Pd Sn Hf Pd Sn Hf Pd Sn Hf Pd Sn Hf Pd Sn Hf Pd Sn Hf Pd Sn Hf Pd Sn Hf Pd Sn Hf Pd Sn Hf Pd Sn Hf Pd Sn Hf Pd Sn O O O Ba Bi Sb Ba O O O O O O Ba Bi Sb Ba O O O O O O Ba Bi Sb Ba O O O O O O Ba Bi Sb Ba O O O O O O Ba Bi Sb Ba O O O O O O Ba Bi Sb Ba O O O", "substrate_atoms": 60, "positions_from_the_learned_potential_A": [[-2.22, 3.12, 7.65], [-8.91, 1.55, 7.62], [-2.23, 6.2, 7.34], [-4.45, 0.0, 9.72], [-2.23, 4.73, 9.8], [-4.46, 3.16, 9.77], [-2.23, 3.15, 12.0], [-4.46, 1.58, 12.0], [-2.23, 0.0, 12.0], [-0.0, 0.0, 14.23], [-2.23, 4.73, 14.23], [-4.46, 3.15, 14.23], [-2.23, 3.15, 16.46], [-4.46, 1.58, 16.46], [-2.23, 0.0, 16.46], [-4.46, 0.0, 18.68], [-2.23, 4.73, 18.68], [-0.0, 3.15, 18.68], [-2.23, 3.15, 20.91], [-0.0, 1.58, 20.91], [-2.23, 0.0, 20.91], [-4.45, 6.28, 23.13], [-2.23, 4.73, 23.15], [-4.45, 3.15, 23.12], [-2.24, 3.17, 25.37], [-4.46, 1.54, 25.29], [-2.17, 6.3, 25.44], [-4.47, 0.01, 27.51], [-2.28, 4.77, 27.73], [-4.48, 3.2, 27.44], [-6.68, 3.12, 7.65], [-4.45, 1.55, 7.62], [-6.68, 6.2, 7.34], [-8.91, 0.0, 9.72], [-6.68, 4.73, 9.8], [-0.0, 3.16, 9.77], [-6.68, 3.15, 12.0], [0.0, 1.58, 12.0], [-6.68, 0.0, 12.0], [-4.46, 0.0, 14.23], [-6.68, 4.73, 14.23], [0.0, 3.15, 14.23], [-6.68, 3.15, 16.46], [0.0, 1.58, 16.46], [-6.68, 0.0, 16.46], [0.0, 0.0, 18.68], [-6.68, 4.73, 18.68], [-4.46, 3.15, 18.68], [-6.68, 3.15, 20.91], [-4.46, 1.58, 20.91], [-6.68, 0.0, 20.91], [-8.91, 6.29, 23.14], [-6.68, 4.73, 23.14], [-0.01, 3.16, 23.11], [-6.67, 3.14, 25.32], [-0.0, 1.58, 25.27], [-6.75, 6.27, 25.44], [-8.89, 6.2, 28.24], [-6.63, 4.75, 27.73], [-8.89, 3.32, 27.3], [-2.18, 0.5, 46.31], [-7.06, 4.2, 46.42], [-4.82, 3.09, 44.97], [-4.36, 5.73, 45.21], [-2.08, 2.35, 45.5], [-6.78, 2.89, 45.09], [-8.87, 5.8, 45.26], [-8.83, 2.37, 44.99], [-7.09, 4.08, 43.56], [-2.47, 1.45, 43.62], [-6.57, 1.01, 44.51], [-2.06, 4.77, 43.64], [-0.22, 0.13, 42.19], [-0.24, 2.95, 42.27], [-6.75, 6.01, 42.26], [-2.26, 6.17, 42.29], [-4.47, 2.94, 42.32], [-4.32, 5.87, 42.33], [-2.54, 1.43, 41.05], [-6.9, 4.22, 40.92], [-2.12, 4.91, 40.69], [-6.47, 1.4, 40.57], [-4.68, 3.29, 39.34], [-4.44, 6.12, 39.37], [-2.26, 2.99, 39.35], [-6.72, 2.99, 39.35], [-0.09, 6.15, 39.33], [-8.75, 2.69, 39.36], [-6.96, 4.58, 38.14], [-2.41, 1.07, 38.01], [-6.54, 1.76, 37.78], [-1.97, 4.55, 37.65], [-0.19, 0.14, 36.43], [-8.86, 2.97, 36.46], [-6.68, 6.14, 36.44], [-2.22, 6.14, 36.44], [-4.5, 3.0, 36.42], [-4.26, 5.84, 36.45], [-2.47, 1.43, 35.23], [-6.82, 4.22, 35.1], [-2.04, 4.91, 34.87], [-6.39, 1.4, 34.74], [-4.58, 3.3, 33.59], [-4.47, 6.12, 33.6], [-2.15, 3.04, 33.65], [-6.63, 3.01, 33.55], [-8.83, 6.2, 33.44], [-8.73, 2.72, 33.61], [-6.88, 4.62, 32.28], [-2.14, 1.14, 31.64], [-6.53, 1.85, 31.99], [-1.88, 4.48, 31.78], [-8.86, 1.77, 28.66], [-8.73, 3.03, 30.82], [-6.4, 5.93, 30.33], [-2.34, 5.87, 30.44], [-4.32, 2.87, 30.91], [-4.26, 5.57, 30.99], [-8.91, 5.8, 30.17], [-4.55, 1.44, 28.79]], "relaxed_positions_A": [[-2.22, 3.12, 7.65], [-8.91, 1.55, 7.62], [-2.23, 6.2, 7.34], [-4.45, 0.0, 9.72], [-2.23, 4.73, 9.8], [-4.46, 3.16, 9.77], [-2.23, 3.15, 12.0], [-4.46, 1.58, 12.0], [-2.23, 0.0, 12.0], [0.0, 0.0, 14.23], [-2.23, 4.73, 14.23], [-4.46, 3.15, 14.23], [-2.23, 3.15, 16.46], [-4.46, 1.58, 16.46], [-2.23, 0.0, 16.46], [-4.46, 0.0, 18.68], [-2.23, 4.73, 18.68], [0.0, 3.15, 18.68], [-2.23, 3.15, 20.91], [0.0, 1.58, 20.91], [-2.23, 0.0, 20.91], [-4.45, 6.28, 23.14], [-2.23, 4.73, 23.16], [-4.44, 3.15, 23.12], [-2.24, 3.14, 25.42], [-4.45, 1.56, 25.32], [-2.15, 6.28, 25.44], [-4.47, 0.03, 27.49], [-2.28, 4.75, 27.78], [-4.52, 3.24, 27.42], [-6.68, 3.12, 7.65], [-4.45, 1.55, 7.62], [-6.68, 6.2, 7.34], [-8.91, 0.0, 9.72], [-6.68, 4.73, 9.8], [0.0, 3.16, 9.77], [-6.68, 3.15, 12.0], [0.0, 1.58, 12.0], [-6.68, 0.0, 12.0], [-4.46, 0.0, 14.23], [-6.68, 4.73, 14.23], [0.0, 3.15, 14.23], [-6.68, 3.15, 16.46], [0.0, 1.58, 16.46], [-6.68, 0.0, 16.46], [0.0, 0.0, 18.68], [-6.68, 4.73, 18.68], [-4.46, 3.15, 18.68], [-6.68, 3.15, 20.91], [-4.46, 1.58, 20.91], [-6.68, 0.0, 20.91], [-8.91, 6.29, 23.14], [-6.68, 4.73, 23.14], [-0.01, 3.16, 23.12], [-6.67, 3.13, 25.33], [-0.01, 1.6, 25.3], [-6.76, 6.29, 25.41], [-8.89, 6.25, 28.18], [-6.65, 4.8, 27.71], [-8.87, 3.3, 27.35], [-2.18, 0.58, 46.29], [-7.06, 4.28, 46.4], [-4.82, 3.18, 44.95], [-4.36, 5.82, 45.19], [-2.08, 2.44, 45.48], [-6.78, 2.97, 45.07], [-8.87, 5.89, 45.24], [-8.83, 2.45, 44.97], [-7.09, 4.17, 43.54], [-2.47, 1.53, 43.59], [-6.57, 1.1, 44.48], [-2.07, 4.86, 43.61], [-0.22, 0.21, 42.17], [-0.24, 3.03, 42.25], [-6.75, 6.09, 42.23], [-2.26, 6.25, 42.27], [-4.47, 3.03, 42.29], [-4.32, 5.95, 42.3], [-2.54, 1.51, 41.03], [-6.9, 4.3, 40.9], [-2.12, 4.99, 40.67], [-6.47, 1.49, 40.54], [-4.68, 3.37, 39.32], [-4.44, 6.21, 39.35], [-2.26, 3.07, 39.33], [-6.72, 3.07, 39.33], [-0.09, 6.24, 39.31], [-8.75, 2.78, 39.34], [-6.96, 4.66, 38.12], [-2.41, 1.15, 37.99], [-6.54, 1.84, 37.76], [-1.97, 4.64, 37.63], [-0.19, 0.22, 36.4], [-8.86, 3.06, 36.44], [-6.68, 6.22, 36.42], [-2.23, 6.22, 36.42], [-4.51, 3.09, 36.39], [-4.26, 5.93, 36.43], [-2.47, 1.51, 35.21], [-6.82, 4.3, 35.08], [-2.05, 4.99, 34.85], [-6.39, 1.49, 34.72], [-4.6, 3.38, 33.59], [-4.48, 6.2, 33.5], [-2.11, 3.16, 33.61], [-6.63, 3.12, 33.52], [-8.77, 6.31, 33.24], [-8.76, 2.86, 33.62], [-6.86, 4.7, 32.28], [-2.18, 1.16, 31.53], [-6.58, 1.91, 32.02], [-1.9, 4.54, 31.79], [-8.54, 1.77, 28.73], [-8.69, 3.17, 30.78], [-6.29, 6.12, 30.16], [-2.32, 5.88, 30.37], [-4.31, 2.92, 30.89], [-4.27, 5.57, 30.94], [-9.0, 5.87, 30.15], [-4.7, 1.31, 28.9]], "largest_force_eV_per_A": 0.079}, "notes_on_the_results": {"warnings": ["Alone, the slab of HfPdSn has states deep in its gap, as a face that isn't fully reconstructed does. Its bare levels, the dipole and the work may therefore be far from a real surface's, and so may the line-up where the crystals hardly bond.", "In the slab of Ba₂BiSbO₆, the elements' potentials have shifted from the bulk's by amounts that differ by 0.34 eV, and their mean places its edges.", "Ba₂BiSbO₆'s bare levels, and so the dipole, are those of its partly filled plane, and may be far from a real surface's. So may the line-up, where the crystals hardly bond.", "The joined cell has rearranged, moving an atom of O in Ba₂BiSbO₆ by 2.5 Å, and another search could end elsewhere.", "The crystals have begun to react or mix, and the values include that. These atoms have lost at least half of their shortest bonds to their own crystal, and are bonded to the other: 1 O of Ba₂BiSbO₆ (from Sb to Hf).", "The comparison with measurements had no search of the whole zone, and took every spin–orbit shift from r²SCAN, so it doesn't test how the edges of Ba₂BiSbO₆ are found here."]}, "run_times": ["structure search with the learned potential PET-MAD and D3 (120 atoms): 389 s on 16 vCPUs (Intel Xeon).", "r²SCAN+rVV10 potentials and edges of a bulk crystal in our DFT code, 2 runs (3 to 10 atoms): 5 to 12 s each on 16 vCPUs (AMD EPYC, Intel Xeon).", "HSE06 band edges of a bulk crystal in our DFT code, 2 runs (3 to 10 atoms): 8 to 11 s each on 16 vCPUs (AMD EPYC, Intel Xeon).", "r²SCAN+rVV10 relaxation of a slab in our DFT code, 5 runs (60 to 120 atoms): 48 to 1,820 s each on 16 vCPUs (AMD EPYC, Intel Xeon).", "r²SCAN+rVV10 single point of a slab in our DFT code, 5 runs (60 to 120 atoms): 46 to 350 s each on 16 vCPUs (AMD EPYC, Intel Xeon).", "HSE06 band edges of HfPdSn, at listed points and over the zone, in our DFT code (3 atoms): 15 s on 16 vCPUs (AMD EPYC).", "HSE06 band edges of Ba₂BiSbO₆, at listed points and over the zone, in our DFT code (10 atoms): 13 s on 16 vCPUs (AMD EPYC).", "HSE06 band edges of Ba₂BiSbO₆ over the zone, without and with spin–orbit coupling, each started from r²SCAN, in our DFT code (10 atoms): 150 s on 16 vCPUs (Intel Xeon)."]}